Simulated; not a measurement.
{"series": "Single impacts of Ar at 14 eV on graphite(0001), aimed at point 3 of an evenly scattered sequence", "what_changes": "the angle from the normal", "about": "These values are gathered from the members' own records, and the series may have further members that aren't given here. A pair of members is compared in the methods that have both. The methods disagree on it if two put it in opposite orders, each by more than any stated margin, and it's otherwise too close to tell if one is within that margin. Signs are counted likewise. A percentage is null where the mean size is within the margin. Agreement between methods doesn't show that they're right.", "quantities": [{"quantity": "the share of its energy that the projectile takes away, in %", "methods_and_checks": ["Each value is from one trajectory of a neutral atom into a slab at rest, by Born–Oppenheimer dynamics in VASP in the functional that is named. In r²SCAN this method passed our check against measured scattering and trapping of noble gases on graphite, which doesn't test damage or sputtering. The periodic cells are small, which can change what leaves and the damage. Such cells were tested against much larger ones with Ar, on a learned potential. Where either cell lost an atom off its top, both lost as many in about 70%. The counts of broken bonds differed by 28% of their mean. Bonds are judged by distance."], "members": [{"member": "45°", "note": "In r²SCAN: The Ar is reflected, and keeps 6.30 eV (45.0% of its energy). Nothing else leaves within 170 fs. No bond is left broken or new. Its own record lists a doubt.", "r²SCAN": 45.0}, {"member": "60°", "note": "In r²SCAN: The Ar is reflected, and keeps 9.61 eV (68.7% of its energy). Nothing else leaves within 191 fs. No bond is left broken or new. Its own record lists a doubt.", "r²SCAN": 68.7}]}, {"quantity": "the projectile's greatest depth beneath the host's highest atom, in Å", "methods_and_checks": ["Each value is from one trajectory of a neutral atom into a slab at rest, by Born–Oppenheimer dynamics in VASP in the functional that is named. In r²SCAN this method passed our check against measured scattering and trapping of noble gases on graphite, which doesn't test damage or sputtering."], "members": [{"member": "45°", "note": "Its own record lists a doubt.", "r²SCAN": -1.61}, {"member": "60°", "note": "Its own record lists a doubt.", "r²SCAN": -1.9}]}, {"quantity": "the greatest kinetic energy of any of the slab's atoms, in eV", "methods_and_checks": ["Each value is from one trajectory of a neutral atom into a slab at rest, by Born–Oppenheimer dynamics in VASP in the functional that is named. In r²SCAN this method passed our check against measured scattering and trapping of noble gases on graphite, which doesn't test damage or sputtering."], "members": [{"member": "45°", "note": "Its own record lists a doubt.", "r²SCAN": 1.32}, {"member": "60°", "note": "Its own record lists a doubt.", "r²SCAN": 0.75}]}, {"quantity": "the potential energy at the step with the greatest force on the projectile, in eV", "methods_and_checks": ["Single points in VASP on structures from one r²SCAN trajectory for each member, counted from the slab at rest and the projectile far away. All the methods share those structures, and what an impact leaves is partly chance, so their agreement doesn't make a jump between members a trend. No such energy has been checked against a measurement."], "members": [{"member": "45°", "note": "Its own record lists a doubt.", "r²SCAN": 5.2, "r²SCAN+rVV10": 5.02, "PBEsol": 4.73, "RPBE": 5.51}, {"member": "60°", "note": "Its own record lists a doubt.", "r²SCAN": 2.98, "r²SCAN+rVV10": 2.84, "PBEsol": 2.71, "RPBE": 3.25}], "agreement": {"margin": 0.2, "all methods": {"on_each_member's_sign": {"agree": 2, "disagree": 0}, "on_each_pair's_order": {"agree": 1, "disagree": 0}}, "r²SCAN+rVV10 against r²SCAN": {"on_each_member's_sign": {"agree": 2, "disagree": 0}, "on_each_pair's_order": {"agree": 1, "disagree": 0}, "mean_difference": -0.16, "mean_absolute_difference_as_percent_of_the_mean_size": 3.9, "mean_absolute_difference_in_changes_between_members_as_percent_of_their_mean_size": 1.8}, "PBEsol against r²SCAN": {"on_each_member's_sign": {"agree": 2, "disagree": 0}, "on_each_pair's_order": {"agree": 1, "disagree": 0}, "mean_difference": -0.37, "mean_absolute_difference_as_percent_of_the_mean_size": 9.0, "mean_absolute_difference_in_changes_between_members_as_percent_of_their_mean_size": 9.0}, "RPBE against r²SCAN": {"on_each_member's_sign": {"agree": 2, "disagree": 0}, "on_each_pair's_order": {"agree": 1, "disagree": 0}, "mean_difference": 0.29, "mean_absolute_difference_as_percent_of_the_mean_size": 7.1, "mean_absolute_difference_in_changes_between_members_as_percent_of_their_mean_size": 1.8}}}]}